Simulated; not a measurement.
{"material": "P6₃/mmc Sm(0001) on Fm-3m CaS(100)", "family": "metals on semiconductors and insulators", "design": {"substrate": "CaS", "film": "Sm", "fit": 1}, "method": "One abrupt interface between two stoichiometric slabs in vacuum, at 0 K, with the film strained to the substrate. Indices are on the axes of each space group's standard setting. Each crystal was relaxed beforehand in r²SCAN+rVV10 in VASP. The learned potential PET-MAD ranked its faces and endings, and with D3 chose the arrangement, and but for magnetic metals and some other magnets set the film's thinning and inner displacements and each slab's far face, which DFT holds as they are. r²SCAN+rVV10 in our DFT code (PAW, 480 eV, dipole correction) relaxed up to 6 Å on each side of the interface, and the same atoms of each slab alone, for up to three pairs of endings. The values are those of the pair with the highest work of separation less the cost of its two cuts, which is the potential's less what the bare slabs gain in DFT. Band edges are those of the unstrained bulk crystals in HSE06, plus any spin–orbit shift from r²SCAN in VASP, lined up by the atoms' potentials in each slab's middle, and followed to the interface along any field there.", "check_against_measurements": {"summary": "The barriers were compared with published measurements on 249 pairs, whatever face was measured and with a pair's two barriers related by its measured gap, and were 0.45 eV off for electrons and 0.53 for holes (root mean square), with the largest misses on wide gaps. Their differences between two substrates under one metal beat predicting none, though for electrons only narrowly without the gaps of over 5 eV, but those between two metals on one substrate didn't: they were 0.44 eV off against 0.38, though 70% of those measured at 0.2 eV or more had the right sign. The works were compared with those of 62 pairs, mostly from liquid drops on ceramics or glass and then raised by 28% (the median by which the solid metals' calculated surface energies exceed their liquids' measured surface tensions), and were 0.76 J/m² too high on average, most of all on nitrides, SiC and diamond, and their differences were worse than predicting none (1.04 against 0.54 J/m²). The dipole is unchecked. Where two metals' barriers were calculated to differ by 0.65 eV or more, the measured difference was typically a third of that, so a ranking of metals is the calculation's, and may not hold in real contacts. The 25 electron barriers that were calculated at 0.6 eV or less, with 1.5 eV or more for holes, were 0.5 eV too low on average. About a fifth of the library was added after this comparison: most of its magnets, ordered alloys and semimetals, every crystal of over 24 atoms, and those with Pr, Nd or a noble gas. Eleven electron barriers with those metals, seven of them Cr's, were then 0.77 eV off, or 0.43 without Cr on BN, which was 2.2 eV too low. Three more were stopped unfinished.", "properties": {"electron barrier": {"bar": "missed, with an error in a change of substrate of 0.63 eV, against a bar of 0.40 and 1.31 for predicting no change", "least_change_taken_as_resolved": "0.65 eV"}, "hole barrier": {"bar": "missed, with an error in a change of substrate of 0.80 eV, against a bar of 0.40 and 1.71 for predicting no change", "least_change_taken_as_resolved": "0.8 eV"}}, "failed": {"a barrier's change between two metals on one substrate": "an error of 0.44 eV, against a bar of 0.40 and 0.38 for predicting no change", "work of separation": "an error in a change of 1.04 J/m², against a bar of 0.45 and 0.54 for predicting no change"}}, "known_limit": "Against measurements of liquid metals on crystals with a gap, this method's works of separation did worse than predicting no change. They are those of ideal, clean faces, and can be many times the measured ones, above all on diamond, SiC and nitrides. Where our DFT code holds a lanthanide's 4f shell in the core, it uses pslibrary's PAW files with an added f projector. That projector was set by agreement with VASP, so a repeat in VASP isn't wholly independent. Our DFT code often warns that a k-mesh, which is shifted off Γ, lacks the crystal's symmetry. For 107 bulk crystals with that warning, the HSE06 gaps were within 0.1 eV of VASP's. Its effect on the slabs is untested.", "warnings": ["The 4f electrons of Sm are held in the core, as for a trivalent atom, by pslibrary's PAW files with an added f projector that was set by agreement with VASP.", "Nothing tests how far the two crystals would react in time, or whether this interface could be grown. Other faces, endings or oxygen contents can give very different values."], "substrate": {"formula": "CaS", "space_group": "Fm-3m", "lattice_lengths_A": [5.684, 5.684, 5.684], "face": "(100)", "cells_in_the_ending": 1, "outer_planes_before_relaxing": "CaS, CaS at 2.8 Å", "on_the_relaxed_bare_face": "each element's outermost atom lies at a depth of 0.0 Å for S and 0.1 Å for Ca", "hse06_gap_eV": 3.4, "r2scan_rvv10_gap_without_spin_orbit_coupling_eV": 2.75, "spin_orbit_coupling_included": false, "bare_ionisation_energy_eV": 5.33, "bare_electron_affinity_eV": 1.94}, "film": {"formula": "Sm", "space_group": "P6_3/mmc", "lattice_lengths_A": [3.631, 3.631, 11.685], "face": "(0001)", "cells_in_the_ending": 1, "outer_planes_before_relaxing": "Sm, Sm at 2.9 Å", "note": "The lattice lengths are the unstrained crystal's, and the bare levels the strained film's.", "bare_work_function_eV": 3.42}, "fit": "15 cells of Sm(0001) on 10 of CaS(100), with [25-70] along [01-2], in 161.5 Å² and 200 atoms; the film is strained by −1.0% and −4.7% in the plane and +1.8% along its normal", "values": {"electron_barrier_eV": 0.33, "hole_barrier_eV": 3.06, "work_of_separation_J_per_m2": 1.0, "shortest_distance_across_A": 2.86, "interface_dipole_eV": 1.15}, "standard_errors": {}, "definitions": {"electron_barrier_eV": "The substrate's conduction edge less the Fermi level.", "hole_barrier_eV": "The Fermi level less the substrate's valence edge.", "work_of_separation_J_per_m2": "The energy to part the interface into two relaxed slabs, with the film still strained.", "shortest_distance_across_A": "The shortest distance between an atom of the substrate and one of the film.", "interface_dipole_eV": "How far joining raises the film's levels against the substrate's, from where a common vacuum level puts them."}, "search": ["the learned potential PET-MAD, with D3's dispersion, relaxed 32 placings, and has a work of separation of 1.01 J/m² for this one", "CaS ends, before relaxing and in one cell of its face, in CaS, CaS at 2.8 Å", "Sm ends, before relaxing and in one cell of its face, in Sm, Sm at 2.9 Å", "the potential has no spin, and was given Y in place of Sm"], "other_endings": [], "bonding": "shortest distance across 2.86 Å (Sm–S, the film's atom first); contacts within 1.17 times their covalent radii and 0.7 Å of both atoms' shortest: Sm–S 7.4 per nm² at 2.86–3.47 Å, Sm–Ca 7.4 per nm² at 3.53–3.76 Å", "structure": {"cell_A": [[4.019, 12.058, 0.0], [-12.058, 4.019, 0.0], [0.0, 0.0, 43.2]], "symbols": "Ca S Ca S Ca S Ca S Ca S Ca S Ca S Ca S Ca S Ca S Ca S Ca S Ca S Ca S Ca S Ca S Ca S Ca S Ca S Ca S Ca S Ca S Ca S Ca S Ca S Ca S Ca S Ca S Ca S Ca S Ca S Ca S Ca S Ca S Ca S Ca S Ca S Ca S Ca S Ca S Ca S Ca S Ca S Ca S Ca S Ca S Ca S Ca S Ca S Ca S Ca S Ca S Ca S Ca S Ca S Ca S Ca S Ca S Ca S Ca S Ca S Ca S Ca S Ca S Ca S Ca S Ca S Ca S Ca S Ca S Sm Sm Sm Sm Sm Sm Sm Sm Sm Sm Sm Sm Sm Sm Sm Sm Sm Sm Sm Sm Sm Sm Sm Sm Sm Sm Sm Sm Sm Sm Sm Sm Sm Sm Sm Sm Sm Sm Sm Sm Sm Sm Sm Sm Sm Sm Sm Sm Sm Sm Sm Sm Sm Sm Sm Sm Sm Sm Sm Sm", "substrate_atoms": 140, "positions_from_the_learned_potential_A": [[-8.04, 4.02, 7.27], [-6.03, 6.03, 7.19], [-6.03, 6.03, 10.03], [-8.04, 4.02, 10.06], [-8.04, 4.02, 12.89], [-6.03, 6.03, 12.89], [-6.03, 6.03, 15.73], [-8.04, 4.02, 15.73], [-8.04, 4.02, 18.57], [-6.03, 6.03, 18.57], [-6.03, 6.03, 21.42], [-8.05, 4.0, 21.39], [-8.07, 3.99, 24.12], [-6.07, 5.94, 24.38], [-8.04, 8.04, 7.27], [-6.03, 10.05, 7.19], [-6.03, 10.05, 10.03], [-8.04, 8.04, 10.06], [-8.04, 8.04, 12.89], [-6.03, 10.05, 12.89], [-6.03, 10.05, 15.73], [-8.04, 8.04, 15.73], [-8.04, 8.04, 18.57], [-6.03, 10.05, 18.57], [-6.04, 10.03, 21.37], [-8.04, 8.03, 21.47], [-8.04, 8.04, 24.34], [-6.05, 10.1, 24.21], [-8.04, 12.06, 7.27], [-6.03, 14.07, 7.19], [-6.03, 14.07, 10.03], [-8.04, 12.06, 10.06], [-8.04, 12.06, 12.89], [-6.03, 14.07, 12.89], [-6.03, 14.07, 15.73], [-8.04, 12.06, 15.73], [-8.04, 12.06, 18.57], [-6.03, 14.07, 18.57], [-6.02, 14.06, 21.35], [-8.04, 12.08, 21.38], [-8.04, 12.05, 24.11], [-6.04, 14.04, 24.5], [-4.02, 4.02, 7.27], [-2.01, 6.03, 7.19], [-2.01, 6.03, 10.03], [-4.02, 4.02, 10.06], [-4.02, 4.02, 12.89], [-2.01, 6.03, 12.89], [-2.01, 6.03, 15.73], [-4.02, 4.02, 15.73], [-4.02, 4.02, 18.57], [-2.01, 6.03, 18.57], [-2.01, 6.03, 21.42], [-4.02, 4.02, 21.48], [-3.97, 4.02, 24.32], [-1.98, 6.12, 24.36], [-4.02, 8.04, 7.27], [-2.01, 10.05, 7.19], [-2.01, 10.05, 10.03], [-4.02, 8.04, 10.06], [-4.02, 8.04, 12.89], [-2.01, 10.05, 12.89], [-2.01, 10.05, 15.73], [-4.02, 8.04, 15.73], [-4.02, 8.04, 18.57], [-2.01, 10.05, 18.57], [-2.03, 10.04, 21.38], [-4.03, 8.03, 21.45], [-4.07, 8.05, 24.29], [-2.02, 10.06, 24.31], [-4.02, 12.06, 7.27], [-2.01, 14.07, 7.19], [-6.03, 2.01, 10.03], [-4.02, 12.06, 10.06], [-4.02, 12.06, 12.89], [-6.03, 2.01, 12.89], [-2.01, 14.07, 15.73], [-4.02, 12.06, 15.73], [-4.02, 12.06, 18.57], [-6.03, 2.01, 18.57], [-6.01, 2.01, 21.39], [-4.02, 12.07, 21.4], [-4.01, 12.04, 24.15], [-2.01, 14.05, 24.4], [-8.04, 16.07, 7.27], [-10.05, 6.03, 7.19], [-10.05, 6.03, 10.03], [-8.04, 16.08, 10.06], [-0.0, 0.0, 12.89], [-10.05, 6.03, 12.89], [-10.05, 6.03, 15.73], [-0.0, 0.0, 15.73], [-0.0, 0.0, 18.57], [-10.05, 6.03, 18.57], [-10.05, 6.05, 21.4], [-8.03, 16.06, 21.39], [-12.05, 4.03, 24.12], [-10.05, 5.98, 24.3], [0.0, 4.02, 7.27], [-10.05, 10.05, 7.19], [-10.05, 10.05, 10.03], [0.0, 4.02, 10.06], [-0.0, 4.02, 12.89], [2.01, 6.03, 12.89], [2.01, 6.03, 15.73], [-0.0, 4.02, 15.73], [-0.0, 4.02, 18.57], [2.01, 6.03, 18.57], [-10.05, 10.04, 21.39], [-0.0, 4.03, 21.47], [-0.0, 4.04, 24.33], [2.01, 6.1, 24.23], [0.0, 8.04, 7.27], [2.01, 10.05, 7.19], [2.01, 10.05, 10.03], [0.0, 8.04, 10.06], [-0.0, 8.04, 12.89], [2.01, 10.05, 12.89], [2.01, 10.05, 15.73], [-0.0, 8.04, 15.73], [-0.0, 8.04, 18.57], [2.01, 10.05, 18.57], [2.01, 10.06, 21.35], [0.01, 8.06, 21.38], [0.02, 8.08, 24.11], [2.04, 10.06, 24.49], [0.0, 12.06, 7.27], [-2.01, 2.01, 7.19], [-2.01, 2.01, 10.03], [0.0, 12.06, 10.06], [-0.0, 12.06, 12.89], [-2.01, 2.01, 12.89], [-2.01, 2.01, 15.73], [-0.0, 12.06, 15.73], [-0.0, 12.06, 18.57], [-2.01, 2.01, 18.57], [-2.0, 2.03, 21.39], [0.0, 12.05, 21.41], [0.01, 12.07, 24.16], [-1.98, 1.96, 24.27], [-6.34, 12.81, 36.01], [-7.98, 14.01, 33.17], [-8.01, 11.94, 29.93], [-7.97, 14.1, 27.15], [-2.85, 12.55, 36.01], [-4.5, 13.74, 33.17], [-4.47, 11.74, 29.96], [-4.6, 13.97, 27.15], [0.63, 12.28, 36.01], [-1.01, 13.47, 33.17], [-1.02, 11.43, 30.08], [-1.22, 13.61, 27.14], [-8.21, 9.87, 36.01], [2.2, 7.04, 33.17], [-9.94, 9.1, 30.43], [2.13, 6.78, 26.95], [-4.73, 9.6, 36.01], [-6.37, 10.8, 33.17], [-6.35, 8.88, 30.4], [-6.21, 10.62, 26.95], [-1.25, 9.33, 36.01], [-2.89, 10.53, 33.17], [-2.83, 8.54, 30.26], [-2.65, 10.33, 27.07], [2.24, 9.06, 36.01], [0.59, 10.26, 33.17], [0.56, 8.16, 30.01], [0.73, 10.17, 27.16], [-10.09, 6.92, 36.01], [0.33, 4.1, 33.17], [0.25, 2.0, 30.24], [0.26, 4.16, 27.94], [-6.61, 6.65, 36.01], [-8.25, 7.85, 33.17], [-8.34, 5.82, 30.22], [-8.24, 8.08, 27.95], [-3.12, 6.38, 36.01], [-4.77, 7.58, 33.17], [-4.92, 5.6, 30.38], [-4.74, 7.7, 27.85], [0.36, 6.12, 36.01], [-1.28, 7.31, 33.17], [-1.42, 5.32, 30.38], [-1.49, 6.98, 27.06], [-8.48, 3.7, 36.01], [-10.12, 4.9, 33.17], [-6.17, 14.92, 30.06], [-10.12, 5.21, 27.03], [-5.0, 3.44, 36.01], [-6.64, 4.63, 33.17], [-6.68, 2.67, 30.06], [-6.54, 4.98, 27.08], [-1.52, 3.17, 36.01], [-3.16, 4.36, 33.17], [-3.22, 2.24, 30.28], [-3.32, 4.3, 27.9], [-7.95, 16.03, 36.01], [-1.55, 1.15, 33.17], [2.43, 11.11, 30.07], [-1.72, 1.34, 27.03]], "relaxed_positions_A": [[-8.04, 4.02, 7.27], [-6.03, 6.03, 7.19], [-6.03, 6.03, 10.03], [-8.04, 4.02, 10.06], [-8.04, 4.02, 12.89], [-6.03, 6.03, 12.89], [-6.03, 6.03, 15.73], [-8.04, 4.02, 15.73], [-8.04, 4.02, 18.57], [-6.03, 6.03, 18.57], [-6.03, 6.02, 21.43], [-8.05, 3.99, 21.36], [-8.07, 3.99, 24.07], [-6.08, 5.92, 24.26], [-8.04, 8.04, 7.27], [-6.03, 10.05, 7.19], [-6.03, 10.05, 10.03], [-8.04, 8.04, 10.06], [-8.04, 8.04, 12.89], [-6.03, 10.05, 12.89], [-6.03, 10.05, 15.73], [-8.04, 8.04, 15.73], [-8.04, 8.04, 18.57], [-6.03, 10.05, 18.57], [-6.04, 10.02, 21.4], [-8.04, 8.03, 21.44], [-8.05, 8.02, 24.35], [-6.04, 10.08, 24.22], [-8.04, 12.06, 7.27], [-6.03, 14.07, 7.19], [-6.03, 14.07, 10.03], [-8.04, 12.06, 10.06], [-8.04, 12.06, 12.89], [-6.03, 14.07, 12.89], [-6.03, 14.07, 15.73], [-8.04, 12.06, 15.73], [-8.04, 12.06, 18.57], [-6.03, 14.07, 18.57], [-6.03, 14.06, 21.39], [-8.04, 12.08, 21.37], [-8.04, 12.05, 24.11], [-6.05, 14.05, 24.42], [-4.02, 4.02, 7.27], [-2.01, 6.03, 7.19], [-2.01, 6.03, 10.03], [-4.02, 4.02, 10.06], [-4.02, 4.02, 12.89], [-2.01, 6.03, 12.89], [-2.01, 6.03, 15.73], [-4.02, 4.02, 15.73], [-4.02, 4.02, 18.57], [-2.01, 6.03, 18.57], [-2.01, 6.03, 21.43], [-4.01, 4.01, 21.44], [-3.94, 4.04, 24.31], [-1.97, 6.11, 24.25], [-4.02, 8.04, 7.27], [-2.01, 10.05, 7.19], [-2.01, 10.05, 10.03], [-4.02, 8.04, 10.06], [-4.02, 8.04, 12.89], [-2.01, 10.05, 12.89], [-2.01, 10.05, 15.73], [-4.02, 8.04, 15.73], [-4.02, 8.04, 18.57], [-2.01, 10.05, 18.57], [-2.03, 10.04, 21.4], [-4.03, 8.03, 21.43], [-4.09, 7.99, 24.28], [-2.02, 10.06, 24.26], [-4.02, 12.06, 7.27], [-2.01, 14.07, 7.19], [-6.03, 2.01, 10.03], [-4.02, 12.06, 10.06], [-4.02, 12.06, 12.89], [-6.03, 2.01, 12.89], [-2.01, 14.07, 15.73], [-4.02, 12.06, 15.73], [-4.02, 12.06, 18.57], [-6.03, 2.01, 18.57], [-6.01, 2.02, 21.42], [-4.02, 12.07, 21.38], [-4.02, 12.03, 24.13], [-2.03, 14.05, 24.37], [-8.04, 16.07, 7.27], [-10.05, 6.03, 7.19], [-10.05, 6.03, 10.03], [-8.04, 16.08, 10.06], [0.0, 0.0, 12.89], [-10.05, 6.03, 12.89], [-10.05, 6.03, 15.73], [0.0, 0.0, 15.73], [0.0, 0.0, 18.57], [-10.05, 6.03, 18.57], [-10.05, 6.05, 21.41], [-8.04, 16.06, 21.36], [-12.06, 4.02, 24.09], [-10.05, 5.96, 24.24], [0.0, 4.02, 7.27], [-10.05, 10.05, 7.19], [-10.05, 10.05, 10.03], [0.0, 4.02, 10.06], [0.0, 4.02, 12.89], [2.01, 6.03, 12.89], [2.01, 6.03, 15.73], [0.0, 4.02, 15.73], [0.0, 4.02, 18.57], [2.01, 6.03, 18.57], [-10.05, 10.03, 21.4], [0.0, 4.02, 21.44], [0.02, 4.05, 24.36], [2.02, 6.09, 24.21], [0.0, 8.04, 7.27], [2.01, 10.05, 7.19], [2.01, 10.05, 10.03], [0.0, 8.04, 10.06], [0.0, 8.04, 12.89], [2.01, 10.05, 12.89], [2.01, 10.05, 15.73], [0.0, 8.04, 15.73], [0.0, 8.04, 18.57], [2.01, 10.05, 18.57], [2.01, 10.05, 21.39], [0.01, 8.06, 21.36], [0.01, 8.07, 24.09], [2.03, 10.06, 24.38], [0.0, 12.06, 7.27], [-2.01, 2.01, 7.19], [-2.01, 2.01, 10.03], [0.0, 12.06, 10.06], [0.0, 12.06, 12.89], [-2.01, 2.01, 12.89], [-2.01, 2.01, 15.73], [0.0, 12.06, 15.73], [0.0, 12.06, 18.57], [-2.01, 2.01, 18.57], [-2.0, 2.03, 21.41], [-0.0, 12.05, 21.38], [0.0, 12.06, 24.12], [-1.99, 1.96, 24.24], [-6.34, 12.86, 36.16], [-7.98, 14.06, 33.32], [-8.02, 11.99, 30.09], [-7.97, 14.09, 27.17], [-2.86, 12.59, 36.16], [-4.5, 13.79, 33.32], [-4.44, 11.78, 30.09], [-4.59, 13.97, 27.16], [0.63, 12.33, 36.16], [-1.02, 13.52, 33.32], [-0.99, 11.46, 30.23], [-1.21, 13.53, 27.2], [-8.22, 9.91, 36.16], [2.2, 7.09, 33.32], [-9.93, 9.17, 30.55], [2.09, 6.7, 27.01], [-4.73, 9.65, 36.16], [-6.38, 10.84, 33.32], [-6.35, 8.97, 30.51], [-6.2, 10.59, 27.03], [-1.25, 9.38, 36.16], [-2.89, 10.58, 33.32], [-2.81, 8.57, 30.38], [-2.61, 10.29, 27.08], [2.23, 9.11, 36.16], [0.59, 10.31, 33.32], [0.55, 8.2, 30.17], [0.74, 10.13, 27.17], [-10.09, 6.97, 36.16], [0.32, 4.14, 33.32], [0.28, 1.97, 30.37], [0.25, 4.13, 28.04], [-6.61, 6.7, 36.16], [-8.25, 7.9, 33.32], [-8.34, 5.81, 30.33], [-8.25, 8.04, 28.02], [-3.13, 6.43, 36.16], [-4.77, 7.63, 33.32], [-4.97, 5.61, 30.53], [-4.79, 7.67, 27.94], [0.36, 6.16, 36.16], [-1.29, 7.36, 33.32], [-1.42, 5.4, 30.5], [-1.56, 6.9, 27.06], [-8.48, 3.75, 36.16], [-10.13, 4.95, 33.32], [-6.15, 14.94, 30.14], [-10.11, 5.24, 27.06], [-5.0, 3.48, 36.16], [-6.64, 4.68, 33.32], [-6.66, 2.7, 30.17], [-6.47, 5.02, 27.05], [-1.52, 3.22, 36.16], [-3.16, 4.41, 33.32], [-3.17, 2.24, 30.42], [-3.31, 4.33, 27.99], [-7.95, 16.08, 36.16], [-1.55, 1.2, 33.32], [2.45, 11.16, 30.17], [-1.74, 1.37, 27.06]], "largest_force_eV_per_A": 0.048}, "run_times": ["structure search with the learned potential PET-MAD and D3 (200 atoms): 226 s on 16 vCPUs (AMD EPYC).", "r²SCAN+rVV10 potentials and edges of a bulk crystal in our DFT code (2 atoms): 4 s on 16 vCPUs (AMD EPYC).", "HSE06 band edges of a bulk crystal in our DFT code (2 atoms): 10 s on 16 vCPUs (Intel Xeon).", "r²SCAN+rVV10 relaxation of a slab in our DFT code, 3 runs (60 to 200 atoms): 70 to 711 s each on 16 vCPUs (AMD EPYC).", "r²SCAN+rVV10 single point of a slab in our DFT code, 2 runs (140 to 200 atoms): 139 to 779 s each on 60 vCPUs (AMD EPYC).", "r²SCAN+rVV10 single point of a slab in our DFT code (60 atoms): 175 s on 16 vCPUs (AMD EPYC)."]}